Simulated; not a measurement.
{"formula": "Y2CoIr3", "space_group": "R-3m", "property": "Bader charges", "method": {"name": "r²SCAN, with Bader's analysis of the density", "program": "our DFT code", "known_error": "In our tests on over 100 crystals, our DFT code's and VASP's mean charges of an element differed by 0.01 e in the median, and by about 0.3 e at most, in perchlorates, where our DFT code's match a calculation with all the electrons."}, "notes": ["A Bader charge is not an oxidation state: in a salt it's usually smaller, and in an alloy it also counts how the atoms share the space.", "Our own script averages the atoms' charges, and gives any maximum of the density on a bond between two like atoms of a non-metal or metalloid to those atoms.", "Electrons between the atoms, as in an electride, count as an atom's unless the density has a maximum there.", "The values leave out spin–orbit coupling.", "The remaining notes are on the crystal's structure and ground state.", "r²SCAN can give a metal moments that are too large, or that the real one lacks, and can choose the wrong order."], "caution": "The crystal's structure or ground state is in some doubt; see the notes after the results.", "structure": {"cell": {"a": 5.405, "c": 12.28}, "sites": [["Y", "6c", 0, 0, 0.3733], ["Co", "3a", 0, 0, 0], ["Ir", "9d", 0.5, 0, 0.5]], "relaxed_in": "r²SCAN", "starting_structure": "a guess, made by putting other elements into another crystal's structure, and relaxing or resizing it with learned potentials"}, "values": {"mean_charges_e": {"Y": 1.68, "Co": 0.06, "Ir": -1.14}, "mean_basin_volumes_Å3": {"Y": 13.9, "Co": 12.8, "Ir": 21.0}}, "ground_state": {"method": "r²SCAN", "program": "our DFT code", "energy_above_hull_meV_per_atom": 0, "magnetic_order": "antiferromagnetic"}, "notes_on_the_results": {"notes": ["The remaining notes are on the crystal's structure and ground state.", "In its magnetic order, a distortion strains the crystal by up to 0.3%, which is averaged out in the structure that is given."]}, "run_times": {"this_property": ["Our DFT code, r²SCAN single point with Bader charges (12 atoms, 512 k-points, spin-polarised): 59 s on 16 vCPUs (AMD EPYC)."]}}